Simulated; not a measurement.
{"material": "Fd-3m C(100) on R-3m KErS₂(10-11)", "family": "junctions of semiconductors and insulators", "design": {"substrate": "KErS2", "film": "C", "fit": 1}, "method": "One abrupt interface between two stoichiometric slabs in vacuum, at 0 K, with the film strained to the substrate. Indices are on the axes of each space group's standard setting. Each crystal was relaxed beforehand in r²SCAN+rVV10 in VASP. The learned potential PET-MAD ranked its faces and endings, and with D3 chose the arrangement, and but for magnetic metals and some other magnets set the film's thinning and inner displacements and each slab's far face, which DFT holds as they are. r²SCAN+rVV10 in our DFT code (PAW, 480 eV, dipole correction) relaxed up to 6 Å on each side of the interface, and the same atoms of each slab alone, for up to three pairs of endings. The values are those of the pair with the highest work of separation less the cost of its two cuts, which is the potential's less what the bare slabs gain in DFT. A bare slab of diamond, Si, Ge or SiC is then run again, as a single point, from parallel and opposed spins on its atoms that lack a fourth neighbour. If that lowers it by over 0.02 J/m², the joined cell is run from the same start. The bare slab is also started with 2 µB on any atom that has only two neighbours, and relaxed from that. A cell that spin lowers by over 0.005 J/m², and leaves with a force of over 0.3 eV/Å, is relaxed again with it, and each cell's lowest state counts. That is done for the first pair of endings, and for any other that trails it by less than the first's bare slabs gain plus 0.15 J/m², and their ranking then counts each joined cell's gain too. Band edges are those of the unstrained bulk crystals in HSE06, plus any spin–orbit shift, lined up by the atoms' potentials in each slab's middle, and followed to the interface along any field there. The spin–orbit shifts of KErS₂ are from r²SCAN in VASP.", "check_against_measurements": {"summary": "The valence offsets were compared with published measurements on 103 pairs, whatever face was measured, and the conduction offsets on 40, many of them derived from measured gaps. They were 0.91 and 0.93 eV off (root mean square). Half of the valence offsets were within 0.38 eV, but 19 missed by over 1 eV, and the worst by 3.9 eV. Sorted afterwards, those with a face that is said to be made neutral by a partly filled plane, or with a warning of a field, did no better than predicting no change, and those with a gap of over 6 eV were about 1.2 eV off. The work and the dipole are unchecked. About a fifth of the library was added after this comparison: most of its magnets, ordered alloys and semimetals, every crystal of over 24 atoms, and those with Pr, Nd or a noble gas.", "properties": {"valence offset": {"bar": "missed, with a mean error in a change of 0.92 eV, against a bar of 0.35 and 1.76 for predicting no change", "least_change_taken_as_resolved": "0.95 eV"}, "conduction offset": {"bar": "missed, with a mean error in a change of 0.70 eV, against a bar of 0.35 and 1.42 for predicting no change", "least_change_taken_as_resolved": "0.95 eV"}}}, "known_limit": "Where our DFT code holds a lanthanide's 4f shell in the core, it uses pslibrary's PAW files with an added f projector. That projector was set by agreement with VASP, so a repeat in VASP isn't wholly independent. Our DFT code often warns that a k-mesh, which is shifted off Γ, lacks the crystal's symmetry. For 107 bulk crystals with that warning, the HSE06 gaps were within 0.1 eV of VASP's. Its effect on the slabs is untested.", "warnings": ["The 4f electrons of Er are held in the core, as for a trivalent atom, by pslibrary's PAW files with an added f projector that was set by agreement with VASP.", "Nothing tests how far the two crystals would react in time, or whether this interface could be grown. Other faces, endings or oxygen contents can give very different values."], "caution": "Some of these results are doubtful; see the notes after them.", "substrate": {"formula": "KErS2", "space_group": "R-3m", "lattice_lengths_A": [3.98, 3.98, 21.797], "face": "(10-11)", "cells_in_the_ending": 2, "outer_planes_before_relaxing": "K, S₂ at 0.8 Å, Er₂ at 1.7 Å, S₂ at 2.6 Å", "on_the_relaxed_bare_face": "each element's outermost atom lies at a depth of 0.0 Å for K, 0.9 Å for S and 2.0 Å for Er", "hse06_gap_eV": 3.2, "r2scan_rvv10_gap_without_spin_orbit_coupling_eV": 2.67, "spin_orbit_coupling_included": true, "bare_ionisation_energy_eV": 5.01, "bare_electron_affinity_eV": 1.81}, "film": {"formula": "C", "space_group": "Fd-3m", "lattice_lengths_A": [3.559, 3.559, 3.559], "face": "(100)", "cells_in_the_ending": 1, "outer_planes_before_relaxing": "C, C at 0.9 Å, C at 1.8 Å, C at 2.7 Å", "note": "The lattice lengths are the unstrained crystal's, and the bare levels the strained film's.", "hse06_gap_eV": 5.3, "r2scan_rvv10_gap_without_spin_orbit_coupling_eV": 4.34, "spin_orbit_coupling_included": false, "bare_ionisation_energy_eV": 6.68, "bare_electron_affinity_eV": 1.38}, "fit": "9 cells of C(100) on 2 of KErS₂(10-11), with [011] along [01-1-1], in 58.5 Å² and 210 atoms; the film is strained by +4.5% and −1.7% in the plane and +0.0% along its normal", "values": {"valence_offset_eV": 0.2, "conduction_offset_eV": 2.3, "work_of_separation_J_per_m2": null, "shortest_distance_across_A": 1.72, "interface_dipole_eV": 1.87, "alignment": "staggered (type II), with the lower conduction edge in KErS₂ and the higher valence edge in C"}, "standard_errors": {}, "definitions": {"valence_offset_eV": "The film's valence edge less the substrate's.", "conduction_offset_eV": "The film's conduction edge less the substrate's.", "work_of_separation_J_per_m2": "The energy to part the interface into two relaxed slabs, with the film still strained.", "shortest_distance_across_A": "The shortest distance between an atom of the substrate and one of the film.", "interface_dipole_eV": "How far joining raises the film's levels against the substrate's, from where a common vacuum level puts them."}, "search": ["KErS₂(10-11) is made neutral by a partly filled outer plane, and ends, before relaxing and in 2 cells of its face, in K, S₂ at 0.8 Å, Er₂ at 1.7 Å, S₂ at 2.6 Å", "C ends, before relaxing and in one cell of its face, in C, C at 0.9 Å, C at 1.8 Å, C at 2.7 Å", "the far face of C, away from the interface, is capped with hydrogen, which the count of atoms includes", "the potential has no spin, and was given Y in place of Er"], "other_endings": [], "bonding": "shortest distance across 1.72 Å (C–S, the film's atom first); contacts within 1.17 times their covalent radii and 0.7 Å of both atoms' shortest: C–S 3.4 per nm² at 1.72–1.85 Å, C–Er 5.1 per nm² at 2.41–2.71 Å, C–K 3.4 per nm² at 2.60–3.19 Å", "structure": {"cell_A": [[-1.99, 7.356, 0.0], [-7.959, 0.0, 0.0], [0.0, 0.0, 50.4]], "symbols": "K S S Er Er S S K K S S Er Er S S K K S S Er Er S S K K S S Er Er S S K K S S Er Er S S K K S S Er Er S S K C C C C C C C C C C C C C C C C H H C C C C C C C C C C C C C C C C H H C C C C C C C C C C C C C C C C H H C C C C C C C C C C C C C C C C H H C C C C C C C C C C C C C C C C H H C C C C C C C C C C C C C C C C H H C C C C C C C C C C C C C C C C H H C C C C C C C C C C C C C C C C H H C C C C C C C C C C C C C C C C H H", "substrate_atoms": 48, "positions_from_the_learned_potential_A": [[-5.99, 4.32, 7.3], [-4.01, 6.44, 8.2], [-7.93, 6.51, 8.14], [-7.97, 0.44, 9.23], [-3.97, 0.51, 9.28], [-5.99, 2.31, 9.96], [-1.97, 2.25, 10.02], [-3.94, 4.56, 10.74], [-8.0, 4.58, 10.72], [-1.98, 6.88, 11.72], [-5.98, 6.88, 11.73], [-5.97, 1.27, 12.55], [-1.99, 1.25, 12.56], [-3.98, 2.89, 13.5], [-7.96, 2.89, 13.5], [-1.99, 5.2, 14.3], [-5.97, 5.2, 14.3], [-5.97, 0.16, 15.09], [-1.99, 0.16, 15.09], [-3.98, 1.79, 16.0], [-7.96, 1.79, 16.0], [-1.99, 3.42, 16.9], [-5.97, 3.42, 16.9], [-7.96, 5.74, 17.7], [-3.98, 5.74, 17.7], [-3.98, 0.7, 18.5], [-7.96, 0.7, 18.5], [-1.99, 2.33, 19.4], [-5.97, 2.33, 19.4], [-7.96, 3.96, 20.31], [-3.98, 3.96, 20.31], [-5.97, 6.28, 21.1], [-1.99, 6.28, 21.1], [-1.99, 1.24, 21.9], [-5.97, 1.24, 21.9], [-7.93, 2.89, 22.86], [-3.99, 2.92, 22.85], [-5.98, 4.48, 23.88], [-1.94, 4.51, 23.84], [-3.9, 6.75, 24.31], [-7.97, 6.78, 24.51], [-8.05, 1.57, 25.3], [-3.96, 1.83, 25.28], [-6.14, 2.89, 26.65], [-1.87, 3.3, 26.39], [-4.1, 4.52, 27.32], [-7.64, 4.98, 27.2], [-5.55, 6.89, 26.79], [-1.18, 2.39, 42.1], [-2.35, 1.84, 41.26], [-2.68, 3.07, 40.36], [-1.47, 3.48, 39.48], [-1.14, 2.25, 38.6], [-2.35, 1.85, 37.71], [-2.68, 3.07, 36.82], [-1.47, 3.48, 35.93], [-1.14, 2.25, 35.04], [-2.35, 1.85, 34.15], [-2.68, 3.07, 33.26], [-1.45, 3.49, 32.36], [-1.1, 2.26, 31.51], [-2.26, 1.85, 30.67], [-2.62, 2.98, 29.64], [-1.47, 3.34, 28.77], [-0.97, 2.0, 43.1], [-1.58, 3.31, 42.38], [-6.71, 3.21, 42.1], [-7.88, 2.66, 41.26], [-8.21, 3.89, 40.36], [-7.0, 4.3, 39.48], [-6.66, 3.07, 38.6], [-7.88, 2.66, 37.71], [-8.21, 3.89, 36.82], [-7.0, 4.3, 35.93], [-6.66, 3.07, 35.04], [-7.88, 2.66, 34.15], [-8.21, 3.89, 33.26], [-7.0, 4.3, 32.34], [-6.66, 3.07, 31.44], [-7.87, 2.63, 30.54], [-8.22, 3.84, 29.57], [-6.99, 4.18, 28.69], [-6.5, 2.82, 43.1], [-7.1, 4.12, 42.38], [-4.27, 4.02, 42.1], [-5.45, 3.48, 41.26], [-5.78, 4.71, 40.36], [-4.56, 5.12, 39.48], [-4.23, 3.89, 38.6], [-5.45, 3.48, 37.71], [-5.78, 4.71, 36.82], [-4.56, 5.12, 35.93], [-4.23, 3.89, 35.04], [-5.45, 3.48, 34.15], [-5.78, 4.71, 33.26], [-4.58, 5.11, 32.36], [-4.23, 3.89, 31.43], [-5.45, 3.46, 30.51], [-5.8, 4.73, 29.55], [-4.53, 5.16, 28.84], [-4.07, 3.64, 43.1], [-4.67, 4.94, 42.38], [-1.84, 4.84, 42.1], [-3.02, 4.29, 41.26], [-3.35, 5.52, 40.36], [-2.13, 5.93, 39.48], [-1.8, 4.71, 38.6], [-3.02, 4.3, 37.71], [-3.35, 5.52, 36.82], [-2.13, 5.93, 35.93], [-1.8, 4.71, 35.04], [-3.02, 4.3, 34.15], [-3.35, 5.52, 33.26], [-2.14, 5.92, 32.38], [-1.79, 4.71, 31.43], [-3.0, 4.3, 30.53], [-3.39, 5.63, 29.67], [-2.28, 6.53, 29.03], [-1.63, 4.46, 43.1], [-2.24, 5.76, 42.38], [-7.37, 5.66, 42.1], [-8.55, 5.11, 41.26], [-8.87, 6.34, 40.36], [-7.66, 6.75, 39.48], [-7.33, 5.52, 38.6], [-8.54, 5.12, 37.71], [-8.88, 6.34, 36.82], [-7.66, 6.75, 35.93], [-7.33, 5.52, 35.04], [-8.54, 5.12, 34.15], [-8.88, 6.34, 33.26], [-7.66, 6.74, 32.38], [-7.34, 5.52, 31.43], [-8.55, 5.13, 30.5], [-8.88, 6.45, 29.69], [-7.79, 7.32, 29.05], [-7.16, 5.27, 43.1], [-7.77, 6.58, 42.38], [-4.94, 6.48, 42.1], [-6.11, 5.93, 41.26], [-6.44, 7.16, 40.36], [-3.24, 0.21, 39.48], [-4.9, 6.34, 38.6], [-6.11, 5.93, 37.71], [-6.44, 7.16, 36.82], [-3.24, 0.21, 35.93], [-4.9, 6.34, 35.04], [-6.11, 5.93, 34.15], [-6.44, 7.16, 33.26], [-3.24, 0.21, 32.4], [-4.94, 6.33, 31.5], [-6.13, 5.95, 30.53], [-6.46, 7.26, 29.73], [-3.35, 0.72, 29.06], [-4.73, 6.09, 43.1], [-3.35, 0.04, 42.38], [-2.5, 7.29, 42.1], [-3.68, 6.74, 41.26], [-2.02, 0.62, 40.36], [-0.8, 1.03, 39.48], [-2.46, 7.16, 38.6], [-3.68, 6.75, 37.71], [-2.02, 0.62, 36.82], [-0.81, 1.03, 35.93], [-2.46, 7.16, 35.04], [-3.68, 6.75, 34.15], [-2.02, 0.62, 33.26], [-0.8, 1.03, 32.4], [-2.48, 7.15, 31.54], [-3.77, 6.74, 30.67], [-2.02, 0.62, 29.77], [-0.69, 0.52, 29.07], [-2.3, 6.91, 43.1], [-0.91, 0.85, 42.38], [-6.04, 0.75, 42.1], [-7.22, 0.21, 41.26], [-7.55, 1.44, 40.36], [-6.33, 1.85, 39.48], [-6.0, 0.62, 38.6], [-7.22, 0.21, 37.71], [-7.55, 1.44, 36.82], [-6.33, 1.85, 35.93], [-6.0, 0.62, 35.04], [-7.22, 0.21, 34.15], [-7.55, 1.44, 33.26], [-6.34, 1.86, 32.39], [-6.0, 0.62, 31.57], [-7.21, 0.21, 30.74], [-7.54, 1.33, 29.73], [-6.22, 1.32, 28.96], [-5.84, 0.37, 43.1], [-6.44, 1.67, 42.38], [-3.61, 1.57, 42.1], [-4.79, 1.02, 41.26], [-5.12, 2.25, 40.36], [-3.9, 2.66, 39.48], [-3.57, 1.44, 38.6], [-4.79, 1.03, 37.71], [-5.12, 2.25, 36.82], [-3.9, 2.66, 35.93], [-3.57, 1.44, 35.04], [-4.79, 1.03, 34.15], [-5.12, 2.25, 33.26], [-3.89, 2.67, 32.38], [-3.54, 1.44, 31.54], [-4.79, 1.04, 30.75], [-5.1, 2.15, 29.71], [-3.74, 2.08, 29.04], [-3.4, 1.19, 43.1], [-4.01, 2.49, 42.38]], "relaxed_positions_A": [[-5.99, 4.32, 7.3], [-4.01, 6.44, 8.2], [-7.93, 6.51, 8.14], [-7.97, 0.44, 9.23], [-3.97, 0.51, 9.28], [-5.99, 2.31, 9.96], [-1.97, 2.25, 10.02], [-3.94, 4.56, 10.74], [-8.0, 4.58, 10.72], [-1.98, 6.88, 11.72], [-5.98, 6.88, 11.73], [-5.97, 1.27, 12.55], [-1.99, 1.25, 12.56], [-3.98, 2.89, 13.5], [-7.96, 2.89, 13.5], [-1.99, 5.2, 14.3], [-5.97, 5.2, 14.3], [-5.97, 0.16, 15.09], [-1.99, 0.16, 15.09], [-3.98, 1.79, 16.0], [-7.96, 1.79, 16.0], [-1.99, 3.42, 16.9], [-5.97, 3.42, 16.9], [-7.96, 5.74, 17.7], [-3.98, 5.74, 17.7], [-3.98, 0.7, 18.5], [-7.96, 0.7, 18.5], [-1.99, 2.33, 19.4], [-5.97, 2.33, 19.4], [-7.96, 3.96, 20.31], [-3.98, 3.96, 20.31], [-5.97, 6.28, 21.1], [-1.99, 6.28, 21.1], [-1.99, 1.24, 21.9], [-5.97, 1.24, 21.9], [-7.93, 2.87, 22.83], [-4.01, 2.88, 22.83], [-5.99, 4.44, 23.79], [-1.95, 4.46, 23.82], [-3.9, 6.71, 24.16], [-7.99, 6.74, 24.51], [-8.11, 1.52, 25.26], [-4.0, 1.77, 25.25], [-6.23, 2.71, 26.65], [-1.88, 3.24, 26.3], [-4.18, 4.27, 27.22], [-7.64, 4.9, 27.13], [-5.4, 6.74, 26.65], [-1.22, 2.2, 42.02], [-2.4, 1.65, 41.18], [-2.72, 2.88, 40.28], [-1.51, 3.29, 39.4], [-1.18, 2.07, 38.51], [-2.39, 1.66, 37.63], [-2.73, 2.88, 36.74], [-1.51, 3.29, 35.85], [-1.18, 2.07, 34.96], [-2.39, 1.66, 34.07], [-2.73, 2.88, 33.18], [-1.49, 3.3, 32.28], [-1.14, 2.07, 31.41], [-2.3, 1.67, 30.57], [-2.66, 2.82, 29.57], [-1.5, 3.2, 28.68], [-1.01, 1.82, 43.01], [-1.62, 3.12, 42.29], [-6.75, 3.02, 42.02], [-7.92, 2.47, 41.18], [-8.25, 3.7, 40.28], [-7.04, 4.11, 39.4], [-6.7, 2.88, 38.51], [-7.92, 2.47, 37.63], [-8.25, 3.7, 36.74], [-7.04, 4.11, 35.85], [-6.7, 2.88, 34.96], [-7.92, 2.47, 34.07], [-8.25, 3.7, 33.18], [-7.04, 4.11, 32.25], [-6.7, 2.87, 31.35], [-7.91, 2.45, 30.45], [-8.26, 3.66, 29.5], [-7.02, 3.99, 28.61], [-6.54, 2.63, 43.01], [-7.14, 3.94, 42.29], [-4.31, 3.83, 42.02], [-5.49, 3.29, 41.18], [-5.82, 4.52, 40.28], [-4.6, 4.93, 39.4], [-4.27, 3.7, 38.51], [-5.49, 3.29, 37.63], [-5.82, 4.52, 36.74], [-4.6, 4.93, 35.85], [-4.27, 3.7, 34.96], [-5.49, 3.29, 34.07], [-5.82, 4.52, 33.18], [-4.62, 4.92, 32.28], [-4.27, 3.7, 31.34], [-5.49, 3.27, 30.42], [-5.84, 4.53, 29.49], [-4.58, 4.95, 28.75], [-4.11, 3.45, 43.01], [-4.71, 4.75, 42.29], [-1.88, 4.65, 42.02], [-3.06, 4.1, 41.18], [-3.39, 5.33, 40.28], [-2.17, 5.74, 39.4], [-1.84, 4.52, 38.51], [-3.06, 4.11, 37.63], [-3.39, 5.34, 36.74], [-2.17, 5.74, 35.85], [-1.84, 4.52, 34.96], [-3.06, 4.11, 34.07], [-3.39, 5.34, 33.18], [-2.18, 5.73, 32.29], [-1.83, 4.52, 31.35], [-3.04, 4.11, 30.44], [-3.42, 5.42, 29.58], [-2.33, 6.33, 28.92], [-1.68, 4.27, 43.01], [-2.28, 5.57, 42.29], [-7.41, 5.47, 42.02], [-8.59, 4.92, 41.18], [-8.91, 6.15, 40.28], [-7.7, 6.56, 39.4], [-7.37, 5.34, 38.51], [-8.58, 4.93, 37.63], [-8.92, 6.15, 36.74], [-7.7, 6.56, 35.85], [-7.37, 5.34, 34.96], [-8.58, 4.93, 34.07], [-8.92, 6.15, 33.18], [-7.7, 6.55, 32.3], [-7.38, 5.34, 31.34], [-8.58, 4.94, 30.41], [-8.93, 6.25, 29.59], [-7.84, 7.13, 28.97], [-7.2, 5.09, 43.01], [-7.81, 6.39, 42.29], [-4.98, 6.29, 42.02], [-6.15, 5.74, 41.18], [-6.48, 6.97, 40.28], [-3.28, 0.02, 39.4], [-4.94, 6.15, 38.51], [-6.15, 5.74, 37.63], [-6.48, 6.97, 36.74], [-3.28, 0.02, 35.85], [-4.94, 6.15, 34.96], [-6.15, 5.74, 34.07], [-6.48, 6.97, 33.18], [-3.28, 0.02, 32.31], [-4.97, 6.14, 31.41], [-6.17, 5.76, 30.44], [-6.5, 7.07, 29.63], [-3.4, 0.57, 28.97], [-4.77, 5.9, 43.01], [-3.39, -0.15, 42.29], [-2.54, 7.1, 42.02], [-3.72, 6.56, 41.18], [-2.06, 0.43, 40.28], [-0.85, 0.84, 39.4], [-2.5, 6.97, 38.51], [-3.72, 6.56, 37.63], [-2.06, 0.43, 36.74], [-0.85, 0.84, 35.85], [-2.5, 6.97, 34.96], [-3.72, 6.56, 34.07], [-2.06, 0.43, 33.18], [-0.84, 0.84, 32.31], [-2.53, 6.96, 31.45], [-3.8, 6.55, 30.57], [-2.06, 0.44, 29.66], [-0.74, 0.32, 28.95], [-2.34, 6.72, 43.01], [-0.95, 0.67, 42.29], [-6.08, 0.57, 42.02], [-7.26, 0.02, 41.18], [-7.59, 1.25, 40.28], [-6.37, 1.66, 39.4], [-6.04, 0.43, 38.51], [-7.26, 0.02, 37.63], [-7.59, 1.25, 36.74], [-6.37, 1.66, 35.85], [-6.04, 0.43, 34.96], [-7.26, 0.02, 34.07], [-7.59, 1.25, 33.18], [-6.38, 1.67, 32.31], [-6.04, 0.43, 31.49], [-7.26, 0.03, 30.65], [-7.58, 1.15, 29.62], [-6.26, 1.14, 28.85], [-5.88, 0.18, 43.01], [-6.48, 1.48, 42.29], [-3.65, 1.38, 42.02], [-4.83, 0.83, 41.18], [-5.16, 2.06, 40.28], [-3.94, 2.47, 39.4], [-3.61, 1.25, 38.51], [-4.83, 0.84, 37.63], [-5.16, 2.07, 36.74], [-3.94, 2.47, 35.85], [-3.61, 1.25, 34.96], [-4.83, 0.84, 34.07], [-5.16, 2.07, 33.18], [-3.93, 2.48, 32.29], [-3.58, 1.26, 31.46], [-4.83, 0.85, 30.66], [-5.15, 1.96, 29.62], [-3.78, 1.9, 28.98], [-3.44, 1.0, 43.01], [-4.05, 2.3, 42.29]], "largest_force_eV_per_A": 0.139}, "spins_of_the_dangling_bonds": ["from a start with 2 µB on any atom with only two neighbours, and in our DFT code's spheres, the 9 atoms with dangling bonds on C's joining face keep 0.08 to 0.70 µB, of both signs, when it's bare, and 0.01 to 0.29 µB, of both signs, in the joined cell, which started with parallel spins", "spin on the dangling bonds of its joining face lowers C's bare slab by 0.40 J/m², once it's relaxed again", "starting the dangling bonds with spin lowers the joined cell by 0.13 J/m², once it's relaxed again"], "notes_on_the_results": {"warnings": ["KErS₂'s bare levels, and so the dipole, are those of its partly filled plane, and may be far from a real surface's. So may the line-up, where the crystals hardly bond.", "Alone, the slab of C has states deep in its gap, as a face that isn't fully reconstructed does. Its bare levels, the dipole and the work may therefore be far from a real surface's, and so may the line-up where the crystals hardly bond.", "The joined cell has rearranged, moving an atom of K in KErS₂ by 1.5 Å, and another search could end elsewhere.", "The dangling bonds' spins were started only in the collinear ways that the method names, on structures that were found without them. r²SCAN often favours magnetism too much, and the real face may have none.", "The bare face of C has 3 atoms with only two neighbours. Such an atom's two spins can lie parallel or paired at nearly the same energy, with quite different levels."], "why_null": "Values of work_of_separation_J_per_m2 that aren't known to be sound are left out."}, "run_times": ["structure search with the learned potential PET-MAD and D3 (210 atoms): 964 s on 16 vCPUs (AMD EPYC).", "r²SCAN+rVV10 potentials and edges of a bulk crystal in our DFT code, 2 runs (2 to 4 atoms): 4 to 7 s each on 16 vCPUs (AMD EPYC).", "HSE06 band edges of a bulk crystal in our DFT code (4 atoms): 20 s on 16 vCPUs (AMD EPYC).", "HSE06 band edges of a bulk crystal in our DFT code (2 atoms): 4 s on 16 vCPUs (AMD EPYC).", "r²SCAN+rVV10 relaxation of a slab in our DFT code, 4 runs (48 to 210 atoms): 43 to 820 s each on 16 vCPUs (Intel Xeon).", "r²SCAN+rVV10 single point of a slab in our DFT code, 3 runs (48 to 210 atoms): 42 to 191 s each on 16 vCPUs (Intel Xeon).", "r²SCAN+rVV10 single point of a slab, from further starts of its spins, in our DFT code, 5 runs (162 atoms): 157 to 256 s each on 16 vCPUs (AMD EPYC, Intel Xeon).", "r²SCAN+rVV10 relaxation of a slab, from further starts of its spins, in our DFT code, 6 runs (162 to 210 atoms): 423 to 1,486 s each on 16 vCPUs (AMD EPYC, Intel Xeon).", "r²SCAN+rVV10 single point of a slab, from further starts of its spins, in our DFT code, 2 runs (210 atoms): 254 to 313 s each on 60 vCPUs (AMD EPYC, Intel Xeon).", "HSE06 band edges of KErS₂, at listed points and over the zone, in our DFT code (4 atoms): 11 s on 16 vCPUs (AMD EPYC).", "HSE06 band edges of C, at listed points and over the zone, in our DFT code (2 atoms): 6 s on 16 vCPUs (AMD EPYC)."]}